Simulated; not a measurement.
{"material": "Pm-3n V₃Si(110) on I-42d AgGaSe₂(110)", "family": "metals on semiconductors and insulators", "design": {"substrate": "AgGaSe2", "film": "V3Si", "fit": 1}, "method": "One abrupt interface between two stoichiometric slabs in vacuum, at 0 K, with the film strained to the substrate. Indices are on the axes of each space group's standard setting. Each crystal was relaxed beforehand in r²SCAN+rVV10 in VASP. The learned potential PET-MAD ranked its faces and endings, and with D3 chose the arrangement, and but for magnetic metals and some other magnets set the film's thinning and inner displacements and each slab's far face, which DFT holds as they are. r²SCAN+rVV10 in our DFT code (PAW, 480 eV, dipole correction) relaxed up to 6 Å on each side of the interface, and the same atoms of each slab alone, for up to three pairs of endings. The values are those of the pair with the highest work of separation less the cost of its two cuts, which is the potential's less what the bare slabs gain in DFT. Band edges are those of the unstrained bulk crystals in HSE06, plus any spin–orbit shift from r²SCAN in VASP, lined up by the atoms' potentials in each slab's middle, and followed to the interface along any field there.", "check_against_measurements": {"summary": "The barriers were compared with published measurements on 249 pairs, whatever face was measured and with a pair's two barriers related by its measured gap, and were 0.45 eV off for electrons and 0.53 for holes (root mean square), with the largest misses on wide gaps. Their differences between two substrates under one metal beat predicting none, though for electrons only narrowly without the gaps of over 5 eV, but those between two metals on one substrate didn't: they were 0.44 eV off against 0.38, though 70% of those measured at 0.2 eV or more had the right sign. The works were compared with those of 62 pairs, mostly from liquid drops on ceramics or glass and then raised by 28% (the median by which the solid metals' calculated surface energies exceed their liquids' measured surface tensions), and were 0.76 J/m² too high on average, most of all on nitrides, SiC and diamond, and their differences were worse than predicting none (1.04 against 0.54 J/m²). The dipole is unchecked. Where two metals' barriers were calculated to differ by 0.65 eV or more, the measured difference was typically a third of that, so a ranking of metals is the calculation's, and may not hold in real contacts. The 25 electron barriers that were calculated at 0.6 eV or less, with 1.5 eV or more for holes, were 0.5 eV too low on average. About a fifth of the library was added after this comparison: most of its magnets, ordered alloys and semimetals, every crystal of over 24 atoms, and those with Pr, Nd or a noble gas. Eleven electron barriers with those metals, seven of them Cr's, were then 0.77 eV off, or 0.43 without Cr on BN, which was 2.2 eV too low. Three more were stopped unfinished.", "properties": {"electron barrier": {"bar": "missed, with an error in a change of substrate of 0.63 eV, against a bar of 0.40 and 1.31 for predicting no change", "least_change_taken_as_resolved": "0.65 eV"}, "hole barrier": {"bar": "missed, with an error in a change of substrate of 0.80 eV, against a bar of 0.40 and 1.71 for predicting no change", "least_change_taken_as_resolved": "0.8 eV"}}, "failed": {"a barrier's change between two metals on one substrate": "an error of 0.44 eV, against a bar of 0.40 and 0.38 for predicting no change", "work of separation": "an error in a change of 1.04 J/m², against a bar of 0.45 and 0.54 for predicting no change"}}, "known_limit": "Against measurements of liquid metals on crystals with a gap, this method's works of separation did worse than predicting no change. They are those of ideal, clean faces, and can be many times the measured ones, above all on diamond, SiC and nitrides. Our DFT code often warns that a k-mesh, which is shifted off Γ, lacks the crystal's symmetry. For 107 bulk crystals with that warning, the HSE06 gaps were within 0.1 eV of VASP's. Its effect on the slabs is untested.", "warnings": ["V₃Si is taken to have no magnetic order, and so has no spin here, whether or not r²SCAN would give it a moment.", "Nothing tests how far the two crystals would react in time, or whether this interface could be grown. Other faces, endings or oxygen contents can give very different values."], "caution": "Some of these results are doubtful; see the notes after them.", "substrate": {"formula": "AgGaSe2", "space_group": "I-42d", "lattice_lengths_A": [5.982, 5.982, 10.955], "face": "(110)", "cells_in_the_ending": 1, "outer_planes_before_relaxing": "AgGaSe₂, AgGaSe₂ at 2.2 Å", "on_the_relaxed_bare_face": "each element's outermost atom lies at a depth of 0.0 Å for Se, 1.1 Å for Ag and 1.1 Å for Ga", "hse06_gap_eV": 1.39, "r2scan_rvv10_gap_without_spin_orbit_coupling_eV": 0.83, "spin_orbit_coupling_included": true, "bare_ionisation_energy_eV": 5.96, "bare_electron_affinity_eV": 4.57}, "film": {"formula": "V3Si", "space_group": "Pm-3n", "lattice_lengths_A": [4.673, 4.673, 4.673], "face": "(110)", "cells_in_the_ending": 1, "outer_planes_before_relaxing": "V₂, V₂ at 0.8 Å, V₂ at 1.7 Å, Si₂ at 2.5 Å", "on_the_relaxed_bare_face": "each element's outermost atom lies at a depth of 0.0 Å for V and 2.4 Å for Si", "note": "The lattice lengths are the unstrained crystal's, and the bare levels the strained film's.", "bare_work_function_eV": 3.85}, "fit": "3 cells of V₃Si(110) on 2 of AgGaSe₂(110), with [1-11] along [1-10], in 92.7 Å² and 184 atoms; the film is strained by +4.5% and −4.3% in the plane and +0.2% along its normal", "values": {"electron_barrier_eV": 0.42, "hole_barrier_eV": 0.97, "work_of_separation_J_per_m2": 2.86, "shortest_distance_across_A": 2.42, "interface_dipole_eV": -1.14}, "standard_errors": {}, "definitions": {"electron_barrier_eV": "The substrate's conduction edge less the Fermi level.", "hole_barrier_eV": "The Fermi level less the substrate's valence edge.", "work_of_separation_J_per_m2": "The energy to part the interface into two relaxed slabs, with the film still strained.", "shortest_distance_across_A": "The shortest distance between an atom of the substrate and one of the film.", "interface_dipole_eV": "How far joining raises the film's levels against the substrate's, from where a common vacuum level puts them."}, "search": ["the learned potential PET-MAD, with D3's dispersion, relaxed 64 placings of 3 pairs of endings, and has a work of separation of 2.99 J/m² for this one", "AgGaSe₂ ends, before relaxing and in one cell of its face, in AgGaSe₂, AgGaSe₂ at 2.2 Å", "V₃Si ends, before relaxing and in one cell of its face, in V₂, V₂ at 0.8 Å, V₂ at 1.7 Å, Si₂ at 2.5 Å"], "other_endings": ["in the same DFT with V₃Si ending in Si, V₂ at 0.8 Å, V₂ at 1.7 Å, V₂ at 2.5 Å (the cut goes through a plane of Si₂, and leaves it partly filled, with Si), which ranks 0.65 J/m² behind: electron barrier 0.41 eV, hole barrier 0.97 eV, dipole −0.29 eV and work of separation 2.20 J/m², with a bare work function of 4.69 eV for V₃Si and V–Se nearest across (its joined cell's furthest atom, of Se, moved 2.62 Å; less sure, for a rearranged joined cell and the start of a reaction or of mixing)"], "bonding": "shortest distance across 2.42 Å (V–Se, the film's atom first); contacts within 1.17 times their covalent radii and 0.7 Å of both atoms' shortest: V–Se 16.2 per nm² at 2.42–2.96 Å, V–Ga 11.9 per nm² at 2.47–2.93 Å, V–Ag 16.2 per nm² at 2.68–3.15 Å", "structure": {"cell_A": [[5.17, 6.695, 0.0], [-8.671, 6.695, 0.0], [0.0, 0.0, 50.4]], "symbols": "Se Ag Ga Se Se Ag Ga Se Se Ag Ga Se Se Ag Ga Se Se Ag Ga Se Se Ag Ga Se Se Ag Ga Se Se Ag Ga Se Se Ag Ga Se Se Ag Ga Se Se Ag Ga Se Se Ag Ga Se Se Ag Ga Se Se Ag Ga Se Se Ag Ga Se Se Ag Ga Se Se Ag Ga Se Se Ag Ga Se Se Ag Ga Se Se Ag Ga Se Se Ag Ga Se Se Ag Ga Se Si Si V V V V V V Si Si V V V V V V Si Si V V V V V V Si Si V V V V V V Si Si V V V V V V Si Si V V V V V V Si Si V V V V V V Si Si V V V V V V Si Si V V V V V V Si Si V V V V V V Si Si V V V V V V Si Si V V V V V V", "substrate_atoms": 88, "positions_from_the_learned_potential_A": [[2.89, 6.03, 7.62], [2.32, 3.78, 8.73], [-2.22, 6.89, 8.74], [0.0, 2.49, 8.28], [-0.65, 5.83, 10.19], [-4.92, 6.54, 10.04], [-2.65, 10.12, 10.3], [-4.9, 9.23, 10.49], [0.27, 2.64, 12.28], [-1.77, 6.71, 12.43], [-6.09, 10.03, 12.42], [2.69, 5.75, 12.51], [-5.08, 9.1, 14.4], [-2.63, 10.04, 14.53], [-5.21, 6.7, 14.53], [-0.59, 5.96, 14.66], [2.87, 5.96, 16.51], [2.58, 3.35, 16.64], [-1.75, 6.7, 16.64], [0.13, 2.41, 16.77], [-0.75, 5.76, 18.63], [-5.21, 6.7, 18.76], [-2.63, 10.04, 18.76], [-4.92, 9.31, 18.89], [0.29, 2.61, 20.74], [-1.75, 6.7, 20.87], [2.58, 3.35, 20.87], [2.71, 5.76, 21.0], [-5.08, 9.1, 22.86], [-2.63, 10.04, 22.99], [-5.21, 6.7, 22.99], [-0.59, 5.96, 23.12], [2.92, 5.94, 24.98], [-5.83, 9.95, 25.27], [-1.81, 6.86, 24.95], [0.28, 2.49, 25.16], [-0.91, 5.96, 26.95], [-5.1, 6.87, 27.72], [-2.43, 10.13, 26.93], [-4.65, 9.55, 27.64], [0.83, 3.77, 28.78], [-2.59, 12.17, 29.56], [-5.04, 8.41, 29.91], [3.43, 6.28, 29.18], [-4.03, 6.03, 7.62], [-4.6, 3.78, 8.73], [4.7, 6.89, 8.74], [-1.75, 9.19, 8.28], [-2.4, 12.53, 10.19], [2.0, 6.54, 10.04], [-0.9, 3.42, 10.3], [-3.15, 2.53, 10.49], [-1.48, 9.34, 12.28], [-0.02, 0.01, 12.43], [0.83, 10.03, 12.42], [-4.23, 5.75, 12.51], [1.84, 9.1, 14.4], [-0.88, 3.35, 14.53], [1.71, 6.7, 14.53], [-7.51, 5.96, 14.66], [-4.05, 5.96, 16.51], [-4.34, 3.35, 16.64], [-0.0, 0.0, 16.64], [-1.62, 9.1, 16.77], [-2.5, 12.45, 18.63], [1.71, 6.7, 18.76], [-0.88, 3.35, 18.76], [-3.17, 2.61, 18.89], [-1.46, 9.31, 20.74], [-0.0, 0.0, 20.87], [0.83, 10.04, 20.87], [-4.21, 5.76, 21.0], [1.84, 9.1, 22.86], [-0.88, 3.35, 22.99], [1.71, 6.7, 22.99], [-7.51, 5.96, 23.12], [-4.08, 6.1, 25.1], [-3.94, 3.42, 25.34], [0.01, 0.1, 25.05], [-1.31, 9.2, 25.06], [-7.41, 5.83, 26.88], [1.56, 6.88, 27.03], [-0.81, 3.52, 27.01], [-2.88, 2.58, 27.79], [-0.9, 9.72, 28.83], [-0.35, 7.14, 29.27], [-1.24, 1.96, 29.9], [-3.04, 5.24, 29.99], [-0.64, 8.43, 42.77], [-3.1, 5.26, 42.78], [-2.96, 7.75, 42.21], [-5.39, 5.94, 42.21], [-4.46, 3.5, 41.4], [-2.15, 3.5, 41.26], [-3.1, 6.11, 40.47], [-5.25, 7.58, 40.47], [-5.47, 5.15, 39.69], [1.73, 8.54, 39.7], [-3.21, 4.32, 38.87], [-0.53, 9.37, 38.87], [-4.18, 6.84, 38.07], [-1.87, 6.84, 38.0], [-3.4, 2.67, 37.23], [-5.52, 4.32, 37.23], [-0.58, 8.52, 36.4], [-3.17, 5.17, 36.4], [-2.93, 7.67, 35.6], [-5.43, 6.02, 35.6], [-4.46, 3.51, 34.8], [-2.15, 3.49, 34.73], [-3.11, 6.01, 33.95], [-5.23, 7.68, 33.94], [-5.46, 5.17, 33.15], [1.72, 8.56, 33.13], [-3.19, 4.24, 32.27], [-0.53, 9.47, 32.3], [-4.13, 6.82, 31.66], [-1.84, 6.86, 31.61], [1.44, 9.26, 30.56], [-5.44, 4.55, 30.68], [-1.19, 1.74, 42.77], [1.51, 5.26, 42.78], [1.65, 7.75, 42.21], [-0.78, 5.94, 42.21], [0.16, 3.5, 41.4], [2.46, 3.5, 41.26], [1.51, 6.11, 40.47], [-0.64, 7.58, 40.47], [-0.86, 5.15, 39.69], [1.17, 1.84, 39.7], [1.4, 4.32, 38.87], [-1.09, 2.67, 38.87], [0.43, 6.84, 38.07], [2.74, 6.84, 38.0], [1.22, 2.67, 37.23], [-0.91, 4.32, 37.23], [-1.14, 1.82, 36.4], [1.45, 5.17, 36.4], [1.68, 7.67, 35.6], [-0.81, 6.02, 35.61], [0.17, 3.49, 34.81], [2.48, 3.5, 34.71], [1.52, 6.0, 33.95], [-0.64, 7.7, 33.97], [-0.84, 5.14, 33.17], [1.16, 1.81, 33.17], [1.39, 4.24, 32.26], [-1.07, 2.75, 32.25], [0.44, 6.86, 31.77], [2.6, 6.85, 31.46], [1.23, 2.44, 30.75], [-0.63, 4.61, 30.65], [-5.25, 8.43, 42.77], [-2.55, 11.95, 42.78], [-7.57, 7.75, 42.21], [3.83, 5.94, 42.21], [-3.9, 10.19, 41.4], [-1.59, 10.19, 41.26], [-7.71, 6.11, 40.47], [3.97, 7.58, 40.47], [3.76, 5.15, 39.69], [-2.89, 8.54, 39.7], [-2.66, 11.02, 38.87], [-5.14, 9.37, 38.87], [-0.12, 0.15, 38.07], [-6.49, 6.84, 38.0], [-2.84, 9.37, 37.23], [-4.96, 11.02, 37.23], [-5.19, 8.52, 36.4], [-2.61, 11.87, 36.4], [-7.55, 7.65, 35.59], [3.8, 6.02, 35.57], [-3.91, 10.21, 34.78], [-1.6, 10.2, 34.72], [-2.59, 12.68, 33.89], [-1.2, 0.98, 33.91], [3.74, 5.17, 33.06], [-2.89, 8.55, 33.14], [-2.69, 10.96, 32.12], [-5.12, 9.41, 32.23], [-0.16, 0.18, 31.58], [-6.46, 6.86, 31.56], [-2.52, 9.15, 30.66], [-5.06, 11.04, 30.59]], "relaxed_positions_A": [[2.89, 6.03, 7.62], [2.32, 3.78, 8.73], [-2.22, 6.89, 8.74], [0.0, 2.49, 8.28], [-0.65, 5.83, 10.19], [-4.92, 6.54, 10.04], [-2.65, 10.12, 10.3], [-4.9, 9.23, 10.49], [0.27, 2.64, 12.28], [-1.77, 6.71, 12.43], [-6.09, 10.03, 12.42], [2.69, 5.75, 12.51], [-5.08, 9.1, 14.4], [-2.63, 10.04, 14.53], [-5.21, 6.7, 14.53], [-0.59, 5.96, 14.66], [2.87, 5.96, 16.51], [2.58, 3.35, 16.64], [-1.75, 6.7, 16.64], [0.13, 2.41, 16.77], [-0.75, 5.76, 18.63], [-5.21, 6.7, 18.76], [-2.63, 10.04, 18.76], [-4.92, 9.31, 18.89], [0.29, 2.61, 20.74], [-1.75, 6.7, 20.87], [2.58, 3.35, 20.87], [2.71, 5.76, 21.0], [-5.08, 9.1, 22.86], [-2.63, 10.04, 22.99], [-5.21, 6.7, 22.99], [-0.59, 5.96, 23.12], [2.95, 5.96, 24.97], [-5.69, 10.02, 25.4], [-1.83, 6.89, 24.96], [0.42, 2.51, 25.13], [-0.65, 6.11, 26.89], [-6.31, 6.95, 29.06], [-2.52, 10.07, 26.98], [-4.52, 8.87, 27.46], [0.91, 3.91, 28.93], [-3.15, 11.77, 29.75], [-4.91, 8.99, 29.92], [3.27, 6.48, 29.27], [-4.03, 6.03, 7.62], [-4.6, 3.78, 8.73], [4.7, 6.89, 8.74], [-1.75, 9.19, 8.28], [-2.4, 12.53, 10.19], [2.0, 6.54, 10.04], [-0.9, 3.42, 10.3], [-3.15, 2.53, 10.49], [-1.48, 9.34, 12.28], [-0.02, 0.01, 12.43], [0.83, 10.03, 12.42], [-4.23, 5.75, 12.51], [1.84, 9.1, 14.4], [-0.88, 3.35, 14.53], [1.71, 6.7, 14.53], [-7.51, 5.96, 14.66], [-4.05, 5.96, 16.51], [-4.34, 3.35, 16.64], [0.0, 0.0, 16.64], [-1.62, 9.1, 16.77], [-2.5, 12.45, 18.63], [1.71, 6.7, 18.76], [-0.88, 3.35, 18.76], [-3.17, 2.61, 18.89], [-1.46, 9.31, 20.74], [0.0, 0.0, 20.87], [0.83, 10.04, 20.87], [-4.21, 5.76, 21.0], [1.84, 9.1, 22.86], [-0.88, 3.35, 22.99], [1.71, 6.7, 22.99], [-7.51, 5.96, 23.12], [-4.09, 6.12, 25.06], [-3.94, 3.47, 25.28], [0.05, 0.1, 25.09], [-1.33, 9.24, 25.09], [-7.55, 5.78, 27.0], [1.65, 7.42, 26.7], [-0.59, 3.69, 26.95], [-2.71, 2.94, 27.73], [-0.9, 9.76, 28.89], [-0.69, 7.11, 29.34], [-1.62, 2.14, 29.98], [-3.34, 5.28, 30.1], [-0.96, 8.51, 42.95], [-3.42, 5.33, 42.95], [-3.28, 7.82, 42.38], [-5.71, 6.01, 42.38], [-4.77, 3.57, 41.57], [-2.47, 3.57, 41.43], [-3.42, 6.18, 40.64], [-5.57, 7.65, 40.64], [-5.79, 5.22, 39.87], [1.41, 8.61, 39.87], [-3.53, 4.39, 39.05], [-0.85, 9.44, 39.05], [-4.5, 6.92, 38.25], [-2.19, 6.92, 38.17], [-3.71, 2.75, 37.4], [-5.84, 4.39, 37.4], [-0.9, 8.59, 36.57], [-3.48, 5.24, 36.57], [-3.24, 7.74, 35.75], [-5.75, 6.1, 35.74], [-4.77, 3.59, 34.97], [-2.46, 3.57, 34.87], [-3.45, 6.09, 34.06], [-5.57, 7.74, 34.06], [-5.77, 5.26, 33.31], [1.42, 8.63, 33.32], [-3.52, 4.32, 32.4], [-0.82, 9.53, 32.49], [-4.51, 6.96, 31.65], [-2.18, 6.85, 31.74], [1.01, 9.21, 30.76], [-5.75, 4.65, 30.82], [-1.51, 1.81, 42.95], [1.19, 5.33, 42.95], [1.34, 7.82, 42.38], [-1.1, 6.01, 42.38], [-0.16, 3.57, 41.57], [2.15, 3.57, 41.43], [1.2, 6.18, 40.64], [-0.96, 7.65, 40.64], [-1.17, 5.22, 39.87], [0.85, 1.91, 39.87], [1.08, 4.39, 39.05], [-1.41, 2.75, 39.05], [0.12, 6.92, 38.25], [2.42, 6.92, 38.17], [0.9, 2.75, 37.4], [-1.22, 4.39, 37.4], [-1.45, 1.9, 36.57], [1.13, 5.24, 36.57], [1.38, 7.74, 35.75], [-1.13, 6.1, 35.75], [-0.15, 3.56, 34.97], [2.16, 3.57, 34.85], [1.2, 6.13, 34.13], [-0.96, 7.73, 34.11], [-1.18, 5.2, 33.32], [0.83, 1.86, 33.31], [1.03, 4.31, 32.49], [-1.37, 2.78, 32.36], [0.13, 6.93, 31.89], [2.35, 7.03, 31.63], [0.97, 2.41, 30.83], [-0.78, 4.66, 30.78], [-5.57, 8.51, 42.95], [-2.86, 12.03, 42.95], [-7.89, 7.82, 42.38], [3.52, 6.01, 42.38], [-4.22, 10.27, 41.57], [-1.91, 10.27, 41.43], [-8.03, 6.18, 40.64], [3.66, 7.65, 40.64], [3.44, 5.22, 39.87], [-3.21, 8.61, 39.87], [-2.97, 11.09, 39.05], [-5.46, 9.44, 39.05], [-0.44, 0.22, 38.25], [-6.8, 6.92, 38.17], [-3.16, 9.44, 37.4], [-5.28, 11.09, 37.4], [-5.51, 8.59, 36.57], [-2.93, 11.94, 36.57], [-7.86, 7.73, 35.74], [3.48, 6.1, 35.73], [-4.23, 10.28, 34.94], [-1.92, 10.28, 34.87], [-2.9, 12.76, 34.06], [-1.5, 1.04, 34.07], [3.43, 5.25, 33.21], [-3.22, 8.6, 33.26], [-2.93, 11.03, 32.36], [-5.51, 9.49, 32.33], [-0.45, 0.24, 31.62], [-6.84, 6.86, 31.71], [-2.46, 9.13, 30.79], [-6.01, 11.32, 30.71]], "largest_force_eV_per_A": 0.054}, "notes_on_the_results": {"warnings": ["The joined cell has rearranged, moving an atom of Ga in AgGaSe₂ by 3.0 Å, and another search could end elsewhere.", "The crystals have begun to react or mix, and the values include that. These atoms have lost at least half of their shortest bonds to their own crystal, and are bonded to the other: 1 Ag of AgGaSe₂ (from Se to V), 1 Se of AgGaSe₂ (from Ga to V), 1 Ga of AgGaSe₂ (from Se to V) and 1 Se of AgGaSe₂ (from Ag to V)."]}, "run_times": ["structure search with the learned potential PET-MAD and D3 (184 atoms): 643 s on 16 vCPUs (AMD EPYC).", "r²SCAN+rVV10 potentials and edges of a bulk crystal in our DFT code (8 atoms): 7 s on 16 vCPUs (Intel Xeon).", "HSE06 band edges of a bulk crystal in our DFT code (8 atoms): 15 s on 16 vCPUs (AMD EPYC).", "r²SCAN+rVV10 relaxation of a slab in our DFT code, 6 runs (88 to 184 atoms): 84 to 2,472 s each on 16 vCPUs (AMD EPYC).", "r²SCAN+rVV10 single point of a slab in our DFT code, 2 runs (184 atoms): 370 to 472 s each on 60 vCPUs (AMD EPYC, Intel Xeon).", "r²SCAN+rVV10 single point of a slab in our DFT code, 3 runs (88 to 96 atoms): 52 to 350 s each on 16 vCPUs (AMD EPYC, Intel Xeon)."]}